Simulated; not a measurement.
{"material": "SrCu2Ga", "structure_type": "space group R-3m", "space_group": "R-3m (166)", "method": "Plane-wave PAW DFT, on a perfect, fully ordered crystal. r²SCAN, PBEsol and RPBE each relaxed it at 0 K within its space group, and searched its primitive cell for a lower electronic or magnetic state. Each keeps its own lattice. The main method is r²SCAN, whose lattice and moments any further method takes, with no such search. Spin–orbit coupling is left out unless it's named. The values are thermal means at 295 K over the interpolated bands' Fermi surface, of both spins. ρλ is the resistivity times the mean free path if every state has the same path, and at equal specularity and reflection a lower one usually means that walls and grain boundaries cost less. Its mean is that of the mean conductivity. The ballistic conductance is per area of the named plane. Sheets are counted in the double-zone scheme where the space group sticks bands together. These values have no lab check of their own.", "conventional_cell_by_method": {"r²SCAN": {"a_A": 4.2373, "c_A": 15.9961}, "PBEsol": {"a_A": 4.2143, "c_A": 15.8066}, "RPBE": {"a_A": 4.3442, "c_A": 16.3165}}, "primitive_cell_in_r²SCAN": {"vectors_A": [[2.1187, 1.2232, 5.332], [-2.1187, 1.2232, 5.332], [0.0, -2.4464, 5.332]], "fractional_sites": [["Sr", 0.0, 0.0, 0.0], ["Cu", 0.1881, 0.1881, 0.1881], ["Cu", 0.8119, 0.8119, 0.8119], ["Ga", 0.5, 0.5, 0.5]]}, "by_method": {"r²SCAN": {"rho_lambda_1e-16_ohm_m2": {"along a": 8.95, "along c": 48.4, "mean": 12.3}, "ballistic_conductance_1e15_S_m2": {"(0001)": 0.234, "(10-10)": 0.741, "(11-20)": 0.726, "(10-11)": 0.724, "mean over all planes": 0.61}, "area_of_both_spins_per_A2": 24.9, "mean_speed_1e5_m_s": 8.64, "states_per_eV_and_atom": 0.472}, "PBEsol": {"rho_lambda_1e-16_ohm_m2": {"along a": 9.09, "along c": 34.3, "mean": 12.0}, "ballistic_conductance_1e15_S_m2": {"(0001)": 0.282, "(10-10)": 0.737, "(11-20)": 0.723, "(10-11)": 0.725, "mean over all planes": 0.623}, "area_of_both_spins_per_A2": 25.4, "mean_speed_1e5_m_s": 8.32, "states_per_eV_and_atom": 0.475}, "RPBE": {"rho_lambda_1e-16_ohm_m2": {"along a": 9.05, "along c": 34.3, "mean": 12.0}, "ballistic_conductance_1e15_S_m2": {"(0001)": 0.289, "(10-10)": 0.744, "(11-20)": 0.727, "(10-11)": 0.731, "mean over all planes": 0.625}, "area_of_both_spins_per_A2": 25.5, "mean_speed_1e5_m_s": 8.03, "states_per_eV_and_atom": 0.54}, "r²SCAN with spin–orbit coupling": {"rho_lambda_1e-16_ohm_m2": {"along a": 8.98, "along c": 48.3, "mean": 12.3}, "ballistic_conductance_1e15_S_m2": {"(0001)": 0.234, "(10-10)": 0.739, "(11-20)": 0.725, "(10-11)": 0.722, "mean over all planes": 0.609}, "area_of_both_spins_per_A2": 24.8, "mean_speed_1e5_m_s": 8.62, "states_per_eV_and_atom": 0.472}, "LAK": {"rho_lambda_1e-16_ohm_m2": {"along a": 9.08, "along c": 52.8, "mean": 12.5}, "ballistic_conductance_1e15_S_m2": {"(0001)": 0.222, "(10-10)": 0.729, "(11-20)": 0.715, "(10-11)": 0.71, "mean over all planes": 0.598}, "area_of_both_spins_per_A2": 24.4, "mean_speed_1e5_m_s": 8.56, "states_per_eV_and_atom": 0.469}, "TASK": {"rho_lambda_1e-16_ohm_m2": {"along a": 8.91, "along c": 87.5, "mean": 12.7}, "ballistic_conductance_1e15_S_m2": {"(0001)": 0.18, "(10-10)": 0.735, "(11-20)": 0.722, "(10-11)": 0.715, "mean over all planes": 0.59}, "area_of_both_spins_per_A2": 24.0, "mean_speed_1e5_m_s": 9.4, "states_per_eV_and_atom": 0.416}, "HSE06": {"rho_lambda_1e-16_ohm_m2": {"along a": 8.85, "along c": 42.7, "mean": 12.0}, "ballistic_conductance_1e15_S_m2": {"(0001)": 0.253, "(10-10)": 0.754, "(11-20)": 0.739, "(10-11)": 0.733, "mean over all planes": 0.624}, "area_of_both_spins_per_A2": 25.4, "mean_speed_1e5_m_s": 9.59, "states_per_eV_and_atom": 0.44}}, "mean_rho_lambda": {"range_across_methods_as_percent_of_their_mean": 5.9, "over_copper's_in_the_same_functional": {"r²SCAN": 1.87, "PBEsol": 1.85, "RPBE": 1.73, "r²SCAN with spin–orbit coupling": 1.87, "LAK": 1.9, "TASK": 1.93, "HSE06": 1.83}}, "sheets_in_r²SCAN_at_0_K_with_at_least_1_percent_of_the_area": [{"copies": 1, "form": "open", "percent_of_the_area": 41.0, "mean_speed_1e5_m_s": 5.47}, {"copies": 1, "form": "open", "percent_of_the_area": 34.0, "mean_speed_1e5_m_s": 10.6}, {"copies": 1, "form": "open", "percent_of_the_area": 21.0, "mean_speed_1e5_m_s": 12.6}, {"copies": 1, "form": "closed, around electrons", "percent_of_the_area": 3.4, "mean_speed_1e5_m_s": 5.23}], "percent_of_the_projected_states_within_0.1_eV_of_the_Fermi_level_in_r²SCAN": {"Sr s": 7, "Sr p": 2, "Sr d": 8, "Cu s": 6, "Cu p": 6, "Cu d": 17, "Ga s": 2, "Ga p": 53}, "run_times": ["r²SCAN relaxation of the crystal, with a search for lower electronic states, in the DFT code (4 atoms): 70 s on 32 vCPUs (AMD EPYC).", "PBEsol relaxation of the crystal, with a search for lower electronic states, in the DFT code (4 atoms): 45 s on 32 vCPUs (AMD EPYC).", "RPBE relaxation of the crystal, with a search for lower electronic states, in the DFT code (4 atoms): 134 s on 32 vCPUs (AMD EPYC).", "r²SCAN Fermi surface, in the DFT code (4 atoms): 23 s on 16 vCPUs (Intel Xeon 6975P-C).", "PBEsol Fermi surface, in the DFT code (4 atoms): 14 s on 16 vCPUs (Intel Xeon).", "RPBE Fermi surface, in the DFT code (4 atoms): 8 s on 16 vCPUs (AMD EPYC).", "r²SCAN with spin–orbit coupling Fermi surface, in the DFT code (4 atoms): 28 s on 16 vCPUs (AMD EPYC 9R45).", "LAK Fermi surface, in the DFT code (4 atoms): 28 s on 16 vCPUs (AMD EPYC 9755).", "TASK Fermi surface, in the DFT code (4 atoms): 20 s on 16 vCPUs (Intel Xeon).", "HSE06 Fermi surface, in the DFT code (4 atoms): 70 s on 16 vCPUs (Intel Xeon 6975P-C)."]}